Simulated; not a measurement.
{"formula": "Sc7Ag2Te2", "space_group": "Imm2", "property": "orbital make-up of the electronic states", "method": {"name": "r²SCAN, with Löwdin's projections of the states", "program": "our DFT code", "known_error": "In our tests on 61 crystals, our DFT code and VASP agreed within 0.05 eV on a centre and 1 point on a share nine times in ten, but another choice of orbitals often changes a share by 10 to 60% of itself, and typically moves a centre by 0.1 eV, or by 0.3 for an early metal's d and 0.7 for a metal's p."}, "notes": ["Our DFT code projects the states on free atoms' orbitals, made orthogonal by Löwdin's method, and our own script averages over energy, so counts and shares are approximate.", "A shell's centre is the mean energy of the middle 80% of its filled states, over all its element's atoms, and its marks are the means around their 10% and 90% points. Its count includes its share of the bonds, so a formally empty shell has one too.", "Energies are from the Fermi level, and states are counted down to −12 eV, or −17 for Sc 3d, Te 5s and Te 5p. A shell may have gaps between its marks, so its centre is a mean and needn't be a level. Weight in a distant band can pull a mark far out, and the centre too.", "Densities of states are of both spins, and are converged to about 5%, except beside narrow peaks and in dips. Those at the Fermi level are averaged over about 0.1 eV, so beside a steep edge they take in its tail.", "The rest of the states lies in shells that aren't named, such as most elements' outer s, or in no orbital, as between the atoms. Most metals' empty p shells aren't projected on, so their neighbours' counts and shares take in part of that weight.", "The d shell of Sc is wide enough to take in part of the neighbours' states, so its weight in the filled states and at the Fermi level can be too high.", "These states are calculated without spin–orbit coupling, which would split Te 5p."], "caution": "The crystal's structure or ground state is in some doubt; see the notes after the results.", "structure": {"cell": {"a": 3.893, "b": 14.423, "c": 9.145}, "sites": [["Sc", "2a", 0, 0, 0], ["Sc", "4d", 0, 0.1245, 0.4124], ["Sc", "4d", 0, 0.3147, 0.6291], ["Sc", "4d", 0, 0.3581, 0.2586], ["Ag", "4d", 0, 0.2341, 0.9336], ["Te", "2a", 0, 0, 0.6658], ["Te", "2b", 0, 0.5, 0.7596]], "relaxed_in": "r²SCAN", "starting_structure": "a guess, made by putting other elements into a structure that a learned potential had relaxed, and scaling its cell"}, "values": {"filled_shells": {"Sc 3d": {"electrons_per_atom": 1.9, "centre_eV": -1.46, "lower_mark_eV": -5.0, "upper_mark_eV": -0.2}, "Ag 4d": {"electrons_per_atom": 9.7, "centre_eV": -5.56, "lower_mark_eV": -5.8, "upper_mark_eV": -5.2}, "Te 5s": {"electrons_per_atom": 1.7, "centre_eV": -12.71, "lower_mark_eV": -13.1, "upper_mark_eV": -11.0}, "Te 5p": {"electrons_per_atom": 4.6, "centre_eV": -4.46, "lower_mark_eV": -5.8, "upper_mark_eV": -2.7}}, "states_at_the_fermi_level_per_eV_per_atom": 0.76, "mean_states_per_eV_per_atom_in_ranges_from_the_fermi_level": {"−1.5 to 0 eV": 0.76, "−0.3 to 0 eV": 0.74, "0 to 0.3 eV": 0.92, "0 to 1.5 eV": 1.08}, "shares_at_the_fermi_level_percent": {"Sc 3d": 84, "Ag 4d": 1, "Te 5p": 1, "the rest": 13}, "states_at_the_fermi_level_per_eV_per_atom_of_its_element": {"Sc 3d": 1.01, "Ag 4d": 0.062, "Te 5s": 0.007, "Te 5p": 0.036}}, "ground_state": {"method": "r²SCAN", "program": "our DFT code", "energy_above_hull_meV_per_atom": 32, "magnetic_order": "ferromagnetic"}, "notes_on_the_results": {"notes": ["Within 1.5 eV of the Fermi level the density of states, per eV and atom and averaged over about 0.1 eV, is highest (1.34) at +0.65 eV. Within 1.5 eV of the Fermi level it is lowest (0.45) at the lower end of that range.", "The remaining notes are on the crystal's structure and ground state.", "DFT often gives a metal weak moments that the real one lacks, so this one's may not be real."]}, "run_times": {"this_property": ["Our DFT code, r²SCAN single point with density of states (11 atoms, 10×10×10 k-mesh, 18×18×18 k-mesh for the density of states, spin-polarised): 6.5 min on 16 vCPUs (AMD EPYC)."]}}